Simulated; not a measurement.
{"series": "Wet etching by F⁻, with 3 further water molecules: Ge–OSiH₃, with OH or F on the centre", "what_changes": "the number of F groups on the centre", "about": "These values are gathered from the members' own records, and the series may have further members that aren't given here. A pair of members is compared in the methods that have both. The methods disagree on it if two put it in opposite orders, each by more than any stated margin, and it's otherwise too close to tell if one is within that margin. Signs are counted likewise. A percentage is null where the mean size is within the margin. Agreement between methods doesn't show that they're right.", "quantities": [{"quantity": "the free-energy barrier at 25 °C, in kJ/mol, as the largest rise from the separate reactants, their complex or an intermediate", "methods_and_checks": ["Each cluster is a free molecule, whose name gives the bond that breaks after a dash, or as atoms 1 and 2 of its SMILES, and one step's rate isn't a film's etch rate. The functionals' values are def2-TZVPD single points by PySCF 2.15.1, in SMD water unless another continuum is named, on B3LYP-D4's structures, which a learned potential proposed, and with B3LYP-D4's vibrations. Any CCSD(T) is Psi4 1.11's DLPNO, with MP2's correction to the basis limit and ωB97M-V's solvation. The separate reactants are the cluster alone, and the etchant with its waters, each at 1 mol/L but for water, which is pure. Every method's barrier is along the path whose top is the lowest found by ωB97M-V, though it may start from a minimum beside that path, and every method's highest free energy is on that same path, which needn't be the lowest by the other methods. These calculations missed their check against measurements. ωB97M-V's barriers are 13 kJ/mol (17%) off on average for molecules in water, and order 49 of 53 clearly different pairs rightly, but its differences are about as far off as the measured ones are large. Against films' etch rates it's 27 kJ/mol (30%) off for Si, Ge and their compounds, and 44 (54%) too low for metals' oxides. It orders only 24 of 35 clear pairs of films rightly, and wrongly makes nitride faster than silica in dilute HF, and Ge slower than Si in H₂O₂."], "members": [{"member": "Ge(OH)₃–OSiH₃", "note": "Associative.", "ωB97M-V": 54.3, "PBE0-D3(BJ)": 52.3, "r²SCAN-D4": 42.9, "LC-ωPBE-D3(BJ)": 63.3, "CCSD(T)": 59.9, "ωB97M-V in C-PCM": 52.5}, {"member": "Ge(OH)₂F–OSiH₃", "note": "Associative.", "ωB97M-V": 55.5, "PBE0-D3(BJ)": 54.1, "r²SCAN-D4": 42.2, "LC-ωPBE-D3(BJ)": 55.0, "ωB97M-V in C-PCM": 56.8}, {"member": "Ge(OH)F₂–OSiH₃", "note": "Associative.", "ωB97M-V": 31.5, "PBE0-D3(BJ)": 39.2, "r²SCAN-D4": 25.7, "LC-ωPBE-D3(BJ)": 38.1}, {"member": "GeF₃–OSiH₃", "note": "Associative.", "ωB97M-V": 41.2, "PBE0-D3(BJ)": 41.7, "r²SCAN-D4": 43.0, "LC-ωPBE-D3(BJ)": 42.5, "ωB97M-V in C-PCM": 47.8}]}, {"quantity": "the path's highest free energy above the separate reactants at 25 °C, in kJ/mol", "methods_and_checks": ["Each cluster is a free molecule, whose name gives the bond that breaks after a dash, or as atoms 1 and 2 of its SMILES, and one step's rate isn't a film's etch rate. The functionals' values are def2-TZVPD single points by PySCF 2.15.1, in SMD water unless another continuum is named, on B3LYP-D4's structures, which a learned potential proposed, and with B3LYP-D4's vibrations. Any CCSD(T) is Psi4 1.11's DLPNO, with MP2's correction to the basis limit and ωB97M-V's solvation. The separate reactants are the cluster alone, and the etchant with its waters, each at 1 mol/L but for water, which is pure. Every method's barrier is along the path whose top is the lowest found by ωB97M-V, though it may start from a minimum beside that path, and every method's highest free energy is on that same path, which needn't be the lowest by the other methods. These calculations missed their check against measurements. ωB97M-V's barriers are 13 kJ/mol (17%) off on average for molecules in water, and order 49 of 53 clearly different pairs rightly, but its differences are about as far off as the measured ones are large. Against films' etch rates it's 27 kJ/mol (30%) off for Si, Ge and their compounds, and 44 (54%) too low for metals' oxides. It orders only 24 of 35 clear pairs of films rightly, and wrongly makes nitride faster than silica in dilute HF, and Ge slower than Si in H₂O₂."], "members": [{"member": "Ge(OH)₃–OSiH₃", "ωB97M-V": 54.3, "PBE0-D3(BJ)": 52.3, "r²SCAN-D4": 40.8, "LC-ωPBE-D3(BJ)": 63.3, "CCSD(T)": 59.9, "ωB97M-V in C-PCM": 42.7}, {"member": "Ge(OH)₂F–OSiH₃", "ωB97M-V": 31.9, "PBE0-D3(BJ)": 37.8, "r²SCAN-D4": 13.6, "LC-ωPBE-D3(BJ)": 43.0, "ωB97M-V in C-PCM": 24.4}, {"member": "Ge(OH)F₂–OSiH₃", "ωB97M-V": 18.3, "PBE0-D3(BJ)": 17.1, "r²SCAN-D4": 9.1, "LC-ωPBE-D3(BJ)": 24.7, "ωB97M-V in C-PCM": 12.9}, {"member": "GeF₃–OSiH₃", "ωB97M-V": 40.3, "PBE0-D3(BJ)": 41.7, "r²SCAN-D4": 37.7, "LC-ωPBE-D3(BJ)": 42.5, "ωB97M-V in C-PCM": 47.8}], "agreement": {"margin": 4.0, "all methods": {"on_each_member's_sign": {"agree": 4, "disagree": 0}, "on_each_pair's_order": {"agree": 4, "disagree": 1, "too_close_to_tell": 1}}, "PBE0-D3(BJ) against ωB97M-V": {"on_each_member's_sign": {"agree": 4, "disagree": 0}, "on_each_pair's_order": {"agree": 5, "disagree": 0, "too_close_to_tell": 1}, "mean_difference": 1.03, "mean_absolute_difference_as_percent_of_the_mean_size": 7.3, "mean_absolute_difference_in_changes_between_members_as_percent_of_their_mean_size": 22.6}, "r²SCAN-D4 against ωB97M-V": {"on_each_member's_sign": {"agree": 4, "disagree": 0}, "on_each_pair's_order": {"agree": 5, "disagree": 0, "too_close_to_tell": 1}, "mean_difference": -10.9, "mean_absolute_difference_as_percent_of_the_mean_size": 30.1, "mean_absolute_difference_in_changes_between_members_as_percent_of_their_mean_size": 44.2}, "LC-ωPBE-D3(BJ) against ωB97M-V": {"on_each_member's_sign": {"agree": 4, "disagree": 0}, "on_each_pair's_order": {"agree": 5, "disagree": 0, "too_close_to_tell": 1}, "mean_difference": 7.18, "mean_absolute_difference_as_percent_of_the_mean_size": 19.8, "mean_absolute_difference_in_changes_between_members_as_percent_of_their_mean_size": 25.2}, "ωB97M-V in C-PCM against ωB97M-V": {"on_each_member's_sign": {"agree": 4, "disagree": 0}, "on_each_pair's_order": {"agree": 5, "disagree": 1}, "mean_difference": -4.25, "mean_absolute_difference_as_percent_of_the_mean_size": 22.1, "mean_absolute_difference_in_changes_between_members_as_percent_of_their_mean_size": 51.0}}}]}